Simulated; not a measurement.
{"material": "P2₁/m HfSe₃(001) on Pnma GdAlO₃(001)", "family": "junctions of semiconductors and insulators", "design": {"substrate": "GdAlO3", "film": "HfSe3", "fit": 1}, "method": "One abrupt interface between two stoichiometric slabs in vacuum, at 0 K, with the film strained to the substrate. Indices are on the axes of each space group's standard setting. Each crystal was relaxed beforehand in r²SCAN+rVV10 in VASP. The learned potential PET-MAD ranked its faces and endings, and with D3 chose the arrangement, and but for magnetic metals and some other magnets set the film's thinning and inner displacements and each slab's far face, which DFT holds as they are. r²SCAN+rVV10 in our DFT code (PAW, 480 eV, dipole correction) relaxed up to 6 Å on each side of the interface, and the same atoms of each slab alone, for up to three pairs of endings. The values are those of the pair with the highest work of separation less the cost of its two cuts, which is the potential's less what the bare slabs gain in DFT. Band edges are those of the unstrained bulk crystals in HSE06, plus any spin–orbit shift from r²SCAN in VASP, lined up by the atoms' potentials in each slab's middle, and followed to the interface along any field there.", "check_against_measurements": {"summary": "The valence offsets were compared with published measurements on 103 pairs, whatever face was measured, and the conduction offsets on 40, many of them derived from measured gaps. They were 0.91 and 0.93 eV off (root mean square). Half of the valence offsets were within 0.38 eV, but 19 missed by over 1 eV, and the worst by 3.9 eV. Sorted afterwards, those with a face that is said to be made neutral by a partly filled plane, or with a warning of a field, did no better than predicting no change, and those with a gap of over 6 eV were about 1.2 eV off. The work and the dipole are unchecked. About a fifth of the library was added after this comparison: most of its magnets, ordered alloys and semimetals, every crystal of over 24 atoms, and those with Pr, Nd or a noble gas.", "properties": {"valence offset": {"bar": "missed, with a mean error in a change of 0.92 eV, against a bar of 0.35 and 1.76 for predicting no change", "least_change_taken_as_resolved": "0.95 eV"}, "conduction offset": {"bar": "missed, with a mean error in a change of 0.70 eV, against a bar of 0.35 and 1.42 for predicting no change", "least_change_taken_as_resolved": "0.95 eV"}}}, "known_limit": "Where our DFT code holds a lanthanide's 4f shell in the core, it uses pslibrary's PAW files with an added f projector. That projector was set by agreement with VASP, so a repeat in VASP isn't wholly independent.", "warnings": ["The 4f electrons of Gd are held in the core, as for a trivalent atom, by pslibrary's PAW files with an added f projector that was set by agreement with VASP.", "Nothing tests how far the two crystals would react in time, or whether this interface could be grown. Other faces, endings or oxygen contents can give very different values."], "substrate": {"formula": "GdAlO3", "space_group": "Pnma", "lattice_lengths_A": [5.278, 7.403, 5.214], "face": "(001)", "cells_in_the_ending": 1, "outer_planes_before_relaxing": "O₂, O at 0.7 Å, Gd₂Al₂ at 1.1 Å, O at 1.5 Å", "on_the_relaxed_bare_face": "each element's outermost atom lies at a depth of 0.0 Å for O, 0.8 Å for Gd and 1.0 Å for Al", "hse06_gap_eV": 6.84, "r2scan_rvv10_gap_without_spin_orbit_coupling_eV": 5.81, "spin_orbit_coupling_included": true, "bare_ionisation_energy_eV": 7.67, "bare_electron_affinity_eV": 0.83}, "film": {"formula": "HfSe3", "space_group": "P2_1/m", "lattice_lengths_A": [5.377, 3.723, 9.495], "face": "(001)", "cells_in_the_ending": 1, "outer_planes_before_relaxing": "Se₂, Hf at 1.6 Å, Se at 2.6 Å", "on_the_relaxed_bare_face": "each element's outermost atom lies at a depth of 0.0 Å for Se and 1.6 Å for Hf", "note": "The lattice lengths are the unstrained crystal's, and the bare levels the strained film's.", "hse06_gap_eV": 0.83, "r2scan_rvv10_gap_without_spin_orbit_coupling_eV": 0.45, "spin_orbit_coupling_included": true, "bare_ionisation_energy_eV": 5.59, "bare_electron_affinity_eV": 4.77}, "fit": "2 cells of HfSe₃(001) on 1 of GdAlO₃(001), with [100] along [100], in 39.1 Å² and 118 atoms; the film is strained by −0.6% and −1.8% in the plane and +1.2% along its normal", "values": {"valence_offset_eV": 1.51, "conduction_offset_eV": -4.5, "work_of_separation_J_per_m2": 0.48, "shortest_distance_across_A": 3.25, "interface_dipole_eV": -0.56, "alignment": "straddling (type I), with the lower conduction edge in HfSe₃ and the higher valence edge in HfSe₃"}, "standard_errors": {}, "definitions": {"valence_offset_eV": "The film's valence edge less the substrate's.", "conduction_offset_eV": "The film's conduction edge less the substrate's.", "work_of_separation_J_per_m2": "The energy to part the interface into two relaxed slabs, with the film still strained.", "shortest_distance_across_A": "The shortest distance between an atom of the substrate and one of the film.", "interface_dipole_eV": "How far joining raises the film's levels against the substrate's, from where a common vacuum level puts them."}, "search": ["the learned potential PET-MAD, with D3's dispersion, relaxed 30 placings of 2 pairs of endings, and has a work of separation of 0.64 J/m² for this one", "GdAlO₃ ends, before relaxing and in one cell of its face, in O₂, O at 0.7 Å, Gd₂Al₂ at 1.1 Å, O at 1.5 Å", "HfSe₃ ends, before relaxing and in one cell of its face, in Se₂, Hf at 1.6 Å, Se at 2.6 Å", "the potential has no spin, and was given Y in place of Gd"], "other_endings": ["in the same DFT with GdAlO₃ ending in O, O at 0.4 Å, O at 1.1 Å, Gd₂Al₂ at 1.5 Å (the cut goes through a plane of O₂, and leaves it partly filled, with O), which ranks 0.23 J/m² behind: valence offset +2.05 eV, conduction offset −3.96 eV, dipole −0.46 eV and work of separation 0.39 J/m², with a bare ionisation energy of 8.11 eV for GdAlO₃ and Se–O nearest across (its joined cell's furthest atom, of O, moved 0.81 Å)"], "bonding": "shortest distance across 3.25 Å (Se–O, the film's atom first); contacts within 1.17 times their covalent radii and 0.7 Å of both atoms' shortest: Se–Gd 5.1 per nm² at 3.28–3.33 Å", "structure": {"cell_A": [[5.278, 0.0, 0.0], [0.0, 7.403, 0.0], [0.0, 0.0, 60.48]], "symbols": "O O O Gd Al Al Gd O O O O O O Gd Al Al Gd O O O O O O Gd Al Al Gd O O O O O O Gd Al Al Gd O O O O O O Gd Al Al Gd O O O O O O Gd Al Al Gd O O O O O O Gd Al Al Gd O O O Se Se Hf Se Se Hf Se Se Se Se Hf Se Se Hf Se Se Se Se Hf Se Se Hf Se Se Se Se Hf Se Se Hf Se Se Se Se Hf Se Se Hf Se Se Se Se Hf Se Se Hf Se Se", "substrate_atoms": 70, "positions_from_the_learned_potential_A": [[1.69, 3.58, 7.71], [1.69, 0.13, 7.71], [5.28, 5.55, 8.25], [2.72, 1.85, 8.54], [0.14, 7.35, 8.68], [0.14, 3.75, 8.68], [2.41, 5.55, 8.51], [5.06, 1.85, 8.76], [3.75, 3.98, 9.64], [3.76, 7.12, 9.64], [1.06, 3.98, 10.23], [1.07, 7.12, 10.23], [2.49, 1.85, 10.76], [4.99, 5.55, 11.12], [2.64, 0.0, 11.19], [2.64, 3.7, 11.19], [0.23, 1.85, 11.25], [2.77, 5.55, 11.61], [4.16, 3.37, 12.28], [4.16, 0.33, 12.28], [1.55, 3.38, 12.72], [1.55, 0.32, 12.72], [0.08, 5.55, 13.38], [2.85, 1.85, 13.73], [0.0, 0.0, 13.78], [0.0, 3.7, 13.78], [2.42, 5.55, 13.83], [5.2, 1.85, 14.18], [3.77, 4.0, 14.9], [3.77, 7.1, 14.9], [1.13, 4.0, 15.27], [1.13, 7.1, 15.27], [2.56, 1.85, 15.99], [5.06, 5.55, 16.34], [2.64, 0.0, 16.39], [2.64, 3.7, 16.39], [0.22, 1.85, 16.44], [2.72, 5.55, 16.79], [4.15, 3.4, 17.51], [4.15, 0.3, 17.51], [1.51, 3.4, 17.88], [1.51, 0.3, 17.88], [0.08, 5.55, 18.6], [2.85, 1.85, 18.95], [0.0, 0.0, 19.0], [0.0, 3.7, 19.0], [2.42, 5.55, 19.05], [5.2, 1.85, 19.39], [3.72, 4.02, 20.02], [3.72, 7.08, 20.02], [1.12, 4.02, 20.5], [1.12, 7.08, 20.5], [2.53, 1.85, 21.16], [5.03, 5.55, 21.49], [2.65, 0.01, 21.6], [2.65, 3.7, 21.6], [0.3, 1.85, 21.68], [2.75, 5.55, 22.01], [4.28, 3.5, 22.46], [4.28, 0.2, 22.46], [1.59, 3.39, 23.2], [1.59, 0.32, 23.2], [0.22, 5.55, 23.9], [2.82, 1.85, 24.55], [5.14, 0.03, 24.02], [5.14, 3.67, 24.02], [2.53, 5.56, 24.24], [5.16, 1.85, 24.38], [3.65, 3.87, 25.05], [3.66, 7.24, 25.05], [4.85, 0.01, 52.77], [1.94, 7.39, 52.77], [0.76, 1.85, 51.15], [3.4, 1.85, 50.14], [0.76, 7.4, 49.17], [3.4, 7.4, 48.17], [2.22, 1.74, 46.54], [4.57, 1.95, 46.52], [0.79, 7.32, 43.24], [3.14, 0.09, 43.24], [1.97, 1.85, 41.61], [4.61, 1.85, 40.61], [1.97, 0.0, 39.63], [4.61, 7.4, 38.64], [3.43, 1.74, 37.0], [0.5, 1.95, 36.99], [2.0, 7.32, 33.71], [4.35, 0.09, 33.71], [3.18, 1.85, 32.07], [0.54, 1.85, 31.07], [3.18, 7.39, 30.11], [0.54, 0.02, 29.07], [4.53, 1.86, 27.59], [1.85, 1.85, 27.48], [4.85, 3.71, 52.77], [1.94, 3.69, 52.77], [0.76, 5.55, 51.15], [3.4, 5.55, 50.14], [0.76, 3.7, 49.17], [3.4, 3.7, 48.17], [2.22, 5.44, 46.54], [4.57, 5.65, 46.52], [0.79, 3.62, 43.24], [3.14, 3.79, 43.24], [1.97, 5.55, 41.61], [4.61, 5.55, 40.61], [1.97, 3.7, 39.63], [4.61, 3.7, 38.64], [3.43, 5.44, 37.0], [0.5, 5.65, 36.99], [2.0, 3.62, 33.71], [4.35, 3.79, 33.71], [3.18, 5.55, 32.07], [0.55, 5.55, 31.06], [3.18, 3.71, 30.1], [0.54, 3.68, 29.07], [4.54, 5.56, 27.64], [1.59, 5.55, 27.29]], "relaxed_positions_A": [[1.69, 3.58, 7.71], [1.69, 0.13, 7.71], [5.28, 5.55, 8.25], [2.72, 1.85, 8.54], [0.14, 7.35, 8.68], [0.14, 3.75, 8.68], [2.41, 5.55, 8.51], [5.06, 1.85, 8.76], [3.75, 3.98, 9.64], [3.76, 7.12, 9.64], [1.06, 3.98, 10.23], [1.07, 7.12, 10.23], [2.49, 1.85, 10.76], [4.99, 5.55, 11.12], [2.64, 0.0, 11.19], [2.64, 3.7, 11.19], [0.23, 1.85, 11.25], [2.77, 5.55, 11.61], [4.16, 3.37, 12.28], [4.16, 0.33, 12.28], [1.55, 3.38, 12.72], [1.55, 0.32, 12.72], [0.08, 5.55, 13.38], [2.85, 1.85, 13.73], [0.0, 0.0, 13.78], [0.0, 3.7, 13.78], [2.42, 5.55, 13.83], [5.2, 1.85, 14.18], [3.77, 4.0, 14.9], [3.77, 7.1, 14.9], [1.13, 4.0, 15.27], [1.13, 7.1, 15.27], [2.56, 1.85, 15.99], [5.06, 5.55, 16.34], [2.64, 0.0, 16.39], [2.64, 3.7, 16.39], [0.22, 1.85, 16.44], [2.72, 5.55, 16.79], [4.15, 3.4, 17.51], [4.15, 0.3, 17.51], [1.51, 3.4, 17.88], [1.51, 0.3, 17.88], [0.08, 5.55, 18.6], [2.85, 1.85, 18.95], [0.0, 0.0, 19.0], [0.0, 3.7, 19.0], [2.42, 5.55, 19.05], [5.2, 1.85, 19.39], [3.76, 4.0, 20.1], [3.76, 7.1, 20.1], [1.13, 4.01, 20.5], [1.13, 7.1, 20.5], [2.52, 1.85, 21.23], [5.08, 5.55, 21.58], [2.63, -0.0, 21.61], [2.63, 3.7, 21.61], [0.23, 1.85, 21.65], [2.76, 5.55, 22.01], [4.17, 3.43, 22.62], [4.17, 0.27, 22.62], [1.48, 3.48, 23.15], [1.48, 0.22, 23.15], [0.14, 5.55, 24.07], [2.69, 1.85, 24.4], [5.11, 0.06, 24.14], [5.11, 3.64, 24.14], [2.55, 5.55, 24.27], [5.41, 1.85, 24.59], [3.6, 3.79, 25.15], [3.6, 7.31, 25.15], [4.9, 0.01, 52.93], [1.99, 7.39, 52.93], [0.8, 1.85, 51.32], [3.44, 1.85, 50.3], [0.81, 7.4, 49.33], [3.44, 7.4, 48.33], [2.27, 1.74, 46.7], [4.61, 1.95, 46.68], [0.84, 7.32, 43.41], [3.19, 0.09, 43.41], [2.02, 1.85, 41.77], [4.66, 1.84, 40.77], [2.02, 0.0, 39.79], [4.65, 7.4, 38.8], [3.48, 1.74, 37.17], [0.54, 1.95, 37.15], [2.05, 7.32, 33.87], [4.4, 0.09, 33.87], [3.23, 1.85, 32.24], [0.59, 1.85, 31.24], [3.23, 7.4, 30.26], [0.59, -0.0, 29.26], [4.65, 1.86, 27.75], [1.73, 1.84, 27.54], [4.9, 3.71, 52.93], [1.99, 3.69, 52.93], [0.8, 5.55, 51.32], [3.44, 5.55, 50.3], [0.81, 3.7, 49.33], [3.44, 3.7, 48.33], [2.27, 5.44, 46.7], [4.61, 5.65, 46.68], [0.84, 3.62, 43.41], [3.19, 3.79, 43.41], [2.02, 5.55, 41.77], [4.66, 5.55, 40.77], [2.02, 3.7, 39.79], [4.65, 3.7, 38.8], [3.48, 5.44, 37.17], [0.54, 5.65, 37.15], [2.05, 3.62, 33.87], [4.4, 3.79, 33.87], [3.23, 5.55, 32.24], [0.6, 5.55, 31.24], [3.23, 3.7, 30.26], [0.59, 3.7, 29.25], [4.61, 5.56, 27.77], [1.69, 5.54, 27.48]], "largest_force_eV_per_A": 0.055}, "run_times": ["structure search with the learned potential PET-MAD and D3 (118 atoms): 376 s on 16 vCPUs (AMD EPYC).", "r²SCAN+rVV10 potentials and edges of a bulk crystal in our DFT code (20 atoms): 5 s on 16 vCPUs (AMD EPYC).", "HSE06 band edges of a bulk crystal in our DFT code (20 atoms): 28 s on 16 vCPUs (AMD EPYC).", "r²SCAN+rVV10 potentials and edges of a bulk crystal in our DFT code (8 atoms): 6 s on 16 vCPUs (AMD EPYC).", "HSE06 band edges of a bulk crystal in our DFT code (8 atoms): 15 s on 16 vCPUs (AMD EPYC).", "r²SCAN+rVV10 relaxation of a slab in our DFT code, 5 runs (70 to 118 atoms): 305 to 3,972 s each on 16 vCPUs (Intel Xeon).", "r²SCAN+rVV10 single point of a slab in our DFT code, 4 runs (70 to 118 atoms): 101 to 1,051 s each on 16 vCPUs (Intel Xeon).", "r²SCAN+rVV10 relaxation of a slab in our DFT code (48 atoms): 104 s on 16 vCPUs (Intel Xeon).", "r²SCAN+rVV10 single point of a slab in our DFT code (48 atoms): 69 s on 16 vCPUs (Intel Xeon)."]}